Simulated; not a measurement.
{"material": "P6₃mc MgTe(11-20) on C2/m HgCdO₂(11-1)", "family": "junctions of semiconductors and insulators", "design": {"substrate": "HgCdO2", "film": "MgTe", "fit": 1}, "method": "One abrupt interface between two stoichiometric slabs in vacuum, at 0 K, with the film strained to the substrate. Indices are on the axes of each space group's standard setting. Each crystal was relaxed beforehand in r²SCAN+rVV10 in VASP. The learned potential PET-MAD ranked its faces and endings, and with D3 chose the arrangement, and but for magnetic metals and some other magnets set the film's thinning and inner displacements and each slab's far face, which DFT holds as they are. r²SCAN+rVV10 in our DFT code (PAW, 480 eV, dipole correction) relaxed up to 6 Å on each side of the interface, and the same atoms of each slab alone, for up to three pairs of endings. The values are those of the pair with the highest work of separation less the cost of its two cuts, which is the potential's less what the bare slabs gain in DFT. Band edges are those of the unstrained bulk crystals in HSE06, plus any spin–orbit shift from r²SCAN in VASP, lined up by the atoms' potentials in each slab's middle, and followed to the interface along any field there.", "check_against_measurements": {"summary": "The valence offsets were compared with published measurements on 103 pairs, whatever face was measured, and the conduction offsets on 40, many of them derived from measured gaps. They were 0.91 and 0.93 eV off (root mean square). Half of the valence offsets were within 0.38 eV, but 19 missed by over 1 eV, and the worst by 3.9 eV. Sorted afterwards, those with a face that is said to be made neutral by a partly filled plane, or with a warning of a field, did no better than predicting no change, and those with a gap of over 6 eV were about 1.2 eV off. The work and the dipole are unchecked. About a fifth of the library was added after this comparison: most of its magnets, ordered alloys and semimetals, every crystal of over 24 atoms, and those with Pr, Nd or a noble gas.", "properties": {"valence offset": {"bar": "missed, with a mean error in a change of 0.92 eV, against a bar of 0.35 and 1.76 for predicting no change", "least_change_taken_as_resolved": "0.95 eV"}, "conduction offset": {"bar": "missed, with a mean error in a change of 0.70 eV, against a bar of 0.35 and 1.42 for predicting no change", "least_change_taken_as_resolved": "0.95 eV"}}}, "known_limit": "Our DFT code often warns that a k-mesh, which is shifted off Γ, lacks the crystal's symmetry. For 107 bulk crystals with that warning, the HSE06 gaps were within 0.1 eV of VASP's. Its effect on the slabs is untested.", "warnings": ["Nothing tests how far the two crystals would react in time, or whether this interface could be grown. Other faces, endings or oxygen contents can give very different values."], "caution": "Some of these results are doubtful; see the notes after them.", "substrate": {"formula": "HgCdO2", "space_group": "C2/m", "lattice_lengths_A": [6.019, 3.463, 6.466], "face": "(11-1)", "cells_in_the_ending": 1, "outer_planes_before_relaxing": "O, HgCd at 0.6 Å, O at 1.1 Å, O at 2.8 Å", "on_the_relaxed_bare_face": "each element's outermost atom lies at a depth of 0.0 Å for O, 0.4 Å for Hg and 0.5 Å for Cd", "hse06_gap_eV": 1.85, "r2scan_rvv10_gap_without_spin_orbit_coupling_eV": 0.79, "spin_orbit_coupling_included": true, "bare_ionisation_energy_eV": 6.23, "bare_electron_affinity_eV": 4.38}, "film": {"formula": "MgTe", "space_group": "P6_3mc", "lattice_lengths_A": [4.554, 4.554, 7.436], "face": "(11-20)", "cells_in_the_ending": 1, "outer_planes_before_relaxing": "Mg₂Te₂, Mg₂Te₂ at 2.3 Å", "on_the_relaxed_bare_face": "each element's outermost atom lies at a depth of 0.0 Å for Te and 0.7 Å for Mg", "note": "The lattice lengths are the unstrained crystal's, and the bare levels the strained film's.", "hse06_gap_eV": 3.11, "r2scan_rvv10_gap_without_spin_orbit_coupling_eV": 3.15, "spin_orbit_coupling_included": true, "bare_ionisation_energy_eV": 6.16, "bare_electron_affinity_eV": 3.05}, "fit": "2 cells of MgTe(11-20) on 5 of HgCdO₂(11-1), with [0001] along [011], in 115.2 Å² and 224 atoms; the film is strained by −0.4% and −1.4% in the plane and +0.9% along its normal", "values": {"valence_offset_eV": 1.13, "conduction_offset_eV": 2.39, "work_of_separation_J_per_m2": 0.77, "shortest_distance_across_A": 1.96, "interface_dipole_eV": 1.06, "alignment": "staggered (type II), with the lower conduction edge in HgCdO₂ and the higher valence edge in MgTe"}, "standard_errors": {}, "definitions": {"valence_offset_eV": "The film's valence edge less the substrate's.", "conduction_offset_eV": "The film's conduction edge less the substrate's.", "work_of_separation_J_per_m2": "The energy to part the interface into two relaxed slabs, with the film still strained.", "shortest_distance_across_A": "The shortest distance between an atom of the substrate and one of the film.", "interface_dipole_eV": "How far joining raises the film's levels against the substrate's, from where a common vacuum level puts them."}, "search": ["the learned potential PET-MAD, with D3's dispersion, relaxed 32 placings, and has a work of separation of 0.77 J/m² for this one", "HgCdO₂ ends, before relaxing and in one cell of its face, in O, HgCd at 0.6 Å, O at 1.1 Å, O at 2.8 Å", "MgTe ends, before relaxing and in one cell of its face, in Mg₂Te₂, Mg₂Te₂ at 2.3 Å"], "other_endings": [], "bonding": "shortest distance across 1.96 Å (Mg–O, the film's atom first); contacts within 1.17 times their covalent radii and 0.7 Å of both atoms' shortest: Mg–O 3.5 per nm² at 1.96–1.98 Å, Te–Cd 2.6 per nm² at 2.91–3.04 Å, Te–Hg 0.9 per nm² at 2.94 Å", "structure": {"cell_A": [[3.127, 6.635, 0.0], [-14.233, 6.635, 0.0], [0.0, 0.0, 53.76]], "symbols": "O Hg Cd O O Hg Cd O O Hg Cd O O Hg Cd O O Hg Cd O O Hg Cd O O Hg Cd O O Hg Cd O O Hg Cd O O Hg Cd O O Hg Cd O O Hg Cd O O Hg Cd O O Hg Cd O O Hg Cd O O Hg Cd O O Hg Cd O O Hg Cd O O Hg Cd O O Hg Cd O O Hg Cd O O Hg Cd O O Hg Cd O O Hg Cd O O Hg Cd O O Hg Cd O O Hg Cd O O Hg Cd O O Hg Cd O O Hg Cd O O Hg Cd O O Hg Cd O O Hg Cd O O Hg Cd O O Hg Cd O O Hg Cd O O Hg Cd O O Hg Cd O O Hg Cd O O Hg Cd O Mg Mg Te Te Mg Mg Te Te Mg Mg Te Te Mg Mg Te Te Mg Mg Te Te Mg Mg Te Te Mg Mg Te Te Mg Mg Te Te Mg Mg Te Te Mg Mg Te Te Mg Mg Te Te Mg Mg Te Te Mg Mg Te Te Mg Mg Te Te Mg Mg Te Te Mg Mg Te Te", "substrate_atoms": 160, "positions_from_the_learned_potential_A": [[-8.92, 11.88, 7.34], [-8.72, 7.18, 7.71], [-10.64, 10.59, 7.84], [-8.88, 9.11, 8.15], [-10.63, 10.78, 10.11], [-10.81, 12.68, 10.58], [-8.9, 9.35, 10.51], [-10.64, 7.94, 11.05], [-8.9, 9.7, 12.78], [-9.07, 11.6, 13.35], [-10.63, 8.29, 13.35], [-8.89, 6.87, 13.91], [-10.63, 8.71, 15.62], [-10.8, 10.61, 16.18], [-8.89, 7.29, 16.18], [-10.97, 12.51, 16.74], [-8.88, 7.71, 18.45], [-9.05, 9.62, 19.01], [-10.96, 12.93, 19.01], [-9.22, 11.52, 19.58], [-10.61, 6.72, 21.28], [-10.78, 8.62, 21.84], [-9.21, 11.94, 21.84], [-10.95, 10.52, 22.41], [-9.24, 12.24, 24.12], [-9.01, 7.56, 24.7], [-10.98, 10.86, 24.65], [-9.21, 9.42, 25.29], [-11.03, 11.12, 26.92], [-10.68, 6.5, 27.46], [-9.21, 9.89, 27.5], [-7.28, 8.72, 28.27], [-8.57, 5.25, 7.34], [-5.25, 7.18, 7.71], [-7.17, 10.59, 7.84], [-5.41, 9.11, 8.15], [-7.16, 10.78, 10.11], [-10.46, 6.04, 10.58], [-5.43, 9.35, 10.51], [-7.16, 7.94, 11.05], [-5.43, 9.7, 12.78], [-8.72, 4.97, 13.35], [-7.16, 8.29, 13.35], [-5.42, 6.87, 13.91], [-7.15, 8.71, 15.62], [-7.32, 10.61, 16.18], [-5.42, 7.29, 16.18], [-10.62, 5.88, 16.74], [-5.41, 7.71, 18.45], [-5.58, 9.62, 19.01], [-10.61, 6.3, 19.01], [-8.88, 4.88, 19.58], [-7.14, 6.72, 21.28], [-7.31, 8.62, 21.84], [-8.87, 5.3, 21.84], [-7.48, 10.52, 22.41], [-8.83, 5.69, 24.12], [-5.49, 7.59, 24.64], [-7.49, 10.88, 24.61], [-5.72, 9.52, 25.02], [-7.45, 11.26, 26.85], [-7.29, 6.65, 27.81], [-5.7, 9.86, 27.23], [-4.11, 8.17, 27.06], [-5.1, 5.25, 7.34], [-1.78, 7.18, 7.71], [-6.82, 3.95, 7.84], [-5.07, 2.47, 8.15], [-6.82, 4.14, 10.11], [-6.99, 6.04, 10.58], [-5.08, 2.71, 10.51], [-3.69, 7.94, 11.05], [-5.08, 3.07, 12.78], [-5.25, 4.97, 13.35], [-3.69, 8.29, 13.35], [-1.95, 6.87, 13.91], [-3.68, 8.71, 15.62], [-6.98, 3.97, 16.18], [-1.94, 7.29, 16.18], [-7.15, 5.88, 16.74], [-1.94, 7.71, 18.45], [-5.23, 2.98, 19.01], [-7.14, 6.3, 19.01], [-5.4, 4.88, 19.58], [-3.66, 6.72, 21.28], [-3.83, 8.62, 21.84], [-5.4, 5.3, 21.84], [-7.13, 3.89, 22.41], [-5.31, 5.67, 24.2], [-2.1, 7.61, 24.79], [-7.09, 4.32, 24.68], [-5.29, 2.9, 25.32], [-7.17, 4.75, 27.06], [-4.04, 6.31, 27.7], [-5.65, 3.07, 27.53], [0.1, 7.88, 28.53], [1.84, 5.25, 7.34], [-12.19, 7.18, 7.71], [0.12, 3.95, 7.84], [-12.35, 9.11, 8.15], [0.13, 4.14, 10.11], [-0.05, 6.04, 10.58], [-12.37, 9.35, 10.51], [0.12, 1.31, 11.05], [-12.37, 9.7, 12.78], [1.69, 4.97, 13.35], [0.13, 1.65, 13.35], [-12.37, 6.87, 13.91], [0.14, 2.07, 15.62], [-0.03, 3.97, 16.18], [-12.36, 7.29, 16.18], [-0.21, 5.88, 16.74], [-12.35, 7.71, 18.45], [-12.52, 9.62, 19.01], [-0.2, 6.3, 19.01], [1.54, 4.88, 19.58], [-14.08, 6.72, 21.28], [-0.02, 1.99, 21.84], [1.55, 5.3, 21.84], [-0.19, 3.89, 22.41], [1.51, 5.7, 24.14], [-12.53, 7.5, 24.59], [-0.23, 4.21, 24.63], [-12.7, 9.39, 25.06], [-0.17, 4.33, 26.84], [-10.99, 13.01, 27.57], [-12.62, 9.61, 27.32], [-10.91, 8.34, 28.27], [-1.63, 5.25, 7.34], [1.69, 7.18, 7.71], [-3.35, 3.95, 7.84], [-1.59, 2.47, 8.15], [-3.34, 4.14, 10.11], [-3.52, 6.04, 10.58], [-1.61, 2.71, 10.51], [-0.22, 7.94, 11.05], [-1.61, 3.07, 12.78], [-1.78, 4.97, 13.35], [-3.34, 1.65, 13.35], [1.52, 6.87, 13.91], [-3.34, 2.07, 15.62], [-3.51, 3.97, 16.18], [1.53, 7.29, 16.18], [-3.68, 5.88, 16.74], [-1.59, 1.08, 18.45], [-1.76, 2.98, 19.01], [-3.67, 6.3, 19.01], [-1.93, 4.88, 19.58], [-0.19, 6.72, 21.28], [-3.49, 1.99, 21.84], [-1.93, 5.3, 21.84], [-3.66, 3.89, 22.41], [-1.97, 5.71, 24.23], [-1.83, 0.93, 24.76], [-3.61, 4.22, 24.63], [-2.03, 2.79, 25.43], [-3.99, 4.38, 28.25], [-0.01, 6.15, 27.55], [-1.71, 2.87, 27.73], [0.15, 1.62, 28.18], [-4.38, 7.94, 45.7], [-0.39, 2.03, 45.69], [-4.89, 5.39, 46.42], [1.1, 6.65, 46.42], [-0.23, 6.43, 44.0], [-4.21, 4.24, 44.0], [-1.43, 3.89, 43.93], [-2.29, 8.33, 43.93], [-3.82, 8.05, 41.64], [-0.65, 2.53, 41.64], [-5.01, 5.54, 41.64], [1.28, 6.66, 41.64], [-0.27, 6.4, 39.34], [-4.21, 4.19, 39.34], [-1.45, 3.88, 39.34], [-2.28, 8.32, 39.34], [-3.82, 8.05, 37.04], [-0.65, 2.53, 37.04], [-5.01, 5.54, 37.04], [1.28, 6.66, 37.04], [-0.2, 6.46, 34.67], [-4.15, 4.22, 34.72], [-1.38, 3.96, 34.8], [-2.23, 8.35, 34.81], [-3.96, 8.07, 32.64], [-0.56, 2.73, 32.42], [-4.98, 5.52, 32.45], [1.37, 6.86, 32.41], [-0.42, 7.13, 30.26], [-3.95, 4.15, 30.18], [-1.19, 4.33, 30.3], [-2.64, 8.67, 30.32], [-11.5, 11.25, 45.7], [-7.5, 5.35, 45.69], [-12.01, 8.7, 46.42], [-6.02, 9.97, 46.42], [-7.35, 9.75, 44.0], [-11.33, 7.55, 44.0], [-8.54, 7.21, 43.93], [-9.4, 11.65, 43.93], [-10.94, 11.37, 41.64], [-7.77, 5.85, 41.64], [-12.13, 8.86, 41.64], [-5.83, 9.97, 41.64], [-7.38, 9.71, 39.34], [-11.33, 7.5, 39.34], [-8.57, 7.2, 39.34], [-9.39, 11.63, 39.34], [-10.94, 11.37, 37.04], [-7.77, 5.85, 37.04], [-12.13, 8.86, 37.04], [-5.83, 9.97, 37.04], [-7.5, 9.69, 34.78], [-11.36, 7.5, 34.7], [-8.61, 7.15, 34.81], [-9.47, 11.65, 34.72], [-10.92, 11.46, 32.29], [-7.75, 5.56, 32.68], [-12.06, 8.92, 32.41], [-6.03, 9.83, 32.48], [-7.58, 9.22, 30.16], [-11.3, 7.64, 30.08], [-8.71, 6.76, 30.49], [-9.27, 11.55, 30.09]], "relaxed_positions_A": [[-8.92, 11.88, 7.34], [-8.72, 7.18, 7.71], [-10.64, 10.59, 7.84], [-8.88, 9.11, 8.15], [-10.63, 10.78, 10.11], [-10.81, 12.68, 10.58], [-8.9, 9.35, 10.51], [-10.64, 7.94, 11.05], [-8.9, 9.7, 12.78], [-9.07, 11.6, 13.35], [-10.63, 8.29, 13.35], [-8.89, 6.87, 13.91], [-10.63, 8.71, 15.62], [-10.8, 10.61, 16.18], [-8.89, 7.29, 16.18], [-10.97, 12.51, 16.74], [-8.88, 7.71, 18.45], [-9.05, 9.62, 19.01], [-10.96, 12.93, 19.01], [-9.22, 11.52, 19.58], [-10.61, 6.72, 21.28], [-10.78, 8.62, 21.84], [-9.21, 11.94, 21.84], [-10.95, 10.52, 22.41], [-9.24, 12.24, 24.1], [-9.0, 7.57, 24.71], [-10.97, 10.87, 24.65], [-9.21, 9.44, 25.3], [-11.04, 11.15, 26.9], [-10.69, 6.53, 27.43], [-9.2, 9.92, 27.51], [-7.25, 8.75, 28.26], [-8.57, 5.25, 7.34], [-5.25, 7.18, 7.71], [-7.17, 10.59, 7.84], [-5.41, 9.11, 8.15], [-7.16, 10.78, 10.11], [-10.46, 6.04, 10.58], [-5.43, 9.35, 10.51], [-7.16, 7.94, 11.05], [-5.43, 9.7, 12.78], [-8.72, 4.97, 13.35], [-7.16, 8.29, 13.35], [-5.42, 6.87, 13.91], [-7.15, 8.71, 15.62], [-7.32, 10.61, 16.18], [-5.42, 7.29, 16.18], [-10.62, 5.88, 16.74], [-5.41, 7.71, 18.45], [-5.58, 9.62, 19.01], [-10.61, 6.3, 19.01], [-8.88, 4.88, 19.58], [-7.14, 6.72, 21.28], [-7.31, 8.62, 21.84], [-8.87, 5.3, 21.84], [-7.48, 10.52, 22.41], [-8.83, 5.71, 24.1], [-5.49, 7.6, 24.64], [-7.49, 10.9, 24.61], [-5.72, 9.54, 24.99], [-7.44, 11.29, 26.82], [-7.29, 6.61, 27.88], [-5.68, 9.86, 27.22], [-4.1, 8.11, 26.91], [-5.1, 5.25, 7.34], [-1.78, 7.18, 7.71], [-6.82, 3.95, 7.84], [-5.07, 2.47, 8.15], [-6.82, 4.14, 10.11], [-6.99, 6.04, 10.58], [-5.08, 2.71, 10.51], [-3.69, 7.94, 11.05], [-5.08, 3.07, 12.78], [-5.25, 4.97, 13.35], [-3.69, 8.29, 13.35], [-1.95, 6.87, 13.91], [-3.68, 8.71, 15.62], [-6.98, 3.97, 16.18], [-1.94, 7.29, 16.18], [-7.15, 5.88, 16.74], [-1.94, 7.71, 18.45], [-5.23, 2.98, 19.01], [-7.14, 6.3, 19.01], [-5.4, 4.88, 19.58], [-3.66, 6.72, 21.28], [-3.83, 8.62, 21.84], [-5.4, 5.3, 21.84], [-7.13, 3.89, 22.41], [-5.31, 5.67, 24.17], [-2.1, 7.62, 24.78], [-7.08, 4.34, 24.69], [-5.28, 2.92, 25.3], [-7.15, 4.72, 27.02], [-4.03, 6.28, 27.63], [-5.65, 3.03, 27.52], [0.1, 7.91, 28.51], [1.84, 5.25, 7.34], [-12.19, 7.18, 7.71], [0.12, 3.95, 7.84], [-12.35, 9.11, 8.15], [0.13, 4.14, 10.11], [-0.05, 6.04, 10.58], [-12.37, 9.35, 10.51], [0.12, 1.31, 11.05], [-12.37, 9.7, 12.78], [1.69, 4.97, 13.35], [0.13, 1.65, 13.35], [-12.37, 6.87, 13.91], [0.14, 2.07, 15.62], [-0.03, 3.97, 16.18], [-12.36, 7.29, 16.18], [-0.21, 5.88, 16.74], [-12.35, 7.71, 18.45], [-12.52, 9.62, 19.01], [-0.2, 6.3, 19.01], [1.54, 4.88, 19.58], [-14.08, 6.72, 21.28], [-0.02, 1.99, 21.84], [1.55, 5.3, 21.84], [-0.19, 3.89, 22.41], [1.52, 5.71, 24.12], [-12.53, 7.5, 24.58], [-0.23, 4.21, 24.62], [-12.69, 9.4, 25.05], [-0.18, 4.37, 26.81], [-11.0, 13.05, 27.54], [-12.62, 9.66, 27.32], [-10.91, 8.38, 28.23], [-1.63, 5.25, 7.34], [1.69, 7.18, 7.71], [-3.35, 3.95, 7.84], [-1.59, 2.47, 8.15], [-3.34, 4.14, 10.11], [-3.52, 6.04, 10.58], [-1.61, 2.71, 10.51], [-0.22, 7.94, 11.05], [-1.61, 3.07, 12.78], [-1.78, 4.97, 13.35], [-3.34, 1.65, 13.35], [1.52, 6.87, 13.91], [-3.34, 2.07, 15.62], [-3.51, 3.97, 16.18], [1.53, 7.29, 16.18], [-3.68, 5.88, 16.74], [-1.59, 1.08, 18.45], [-1.76, 2.98, 19.01], [-3.67, 6.3, 19.01], [-1.93, 4.88, 19.58], [-0.19, 6.72, 21.28], [-3.49, 1.99, 21.84], [-1.93, 5.3, 21.84], [-3.66, 3.89, 22.41], [-1.97, 5.72, 24.2], [-1.84, 0.94, 24.76], [-3.61, 4.24, 24.64], [-2.03, 2.81, 25.42], [-3.98, 4.36, 28.2], [-0.03, 6.19, 27.53], [-1.73, 2.94, 27.74], [0.13, 1.66, 28.12], [-4.37, 7.95, 45.72], [-0.38, 2.04, 45.71], [-4.88, 5.4, 46.44], [1.1, 6.66, 46.43], [-0.22, 6.44, 44.02], [-4.21, 4.25, 44.02], [-1.42, 3.9, 43.95], [-2.28, 8.35, 43.95], [-3.82, 8.07, 41.66], [-0.65, 2.54, 41.66], [-5.0, 5.56, 41.66], [1.29, 6.67, 41.66], [-0.26, 6.41, 39.36], [-4.2, 4.2, 39.36], [-1.44, 3.9, 39.36], [-2.27, 8.33, 39.36], [-3.82, 8.07, 37.06], [-0.65, 2.54, 37.06], [-5.0, 5.56, 37.06], [1.29, 6.67, 37.06], [-0.19, 6.48, 34.71], [-4.14, 4.23, 34.75], [-1.37, 3.96, 34.79], [-2.24, 8.36, 34.79], [-3.96, 8.08, 32.64], [-0.55, 2.74, 32.44], [-4.96, 5.51, 32.42], [1.36, 6.87, 32.39], [-0.41, 7.18, 30.26], [-3.95, 4.16, 30.16], [-1.17, 4.36, 30.28], [-2.7, 8.68, 30.25], [-11.49, 11.27, 45.72], [-7.49, 5.36, 45.71], [-12.0, 8.71, 46.44], [-6.01, 9.98, 46.43], [-7.34, 9.76, 44.02], [-11.32, 7.57, 44.02], [-8.54, 7.22, 43.95], [-9.4, 11.66, 43.95], [-10.93, 11.38, 41.66], [-7.76, 5.86, 41.66], [-12.12, 8.87, 41.66], [-5.83, 9.99, 41.66], [-7.38, 9.72, 39.36], [-11.32, 7.52, 39.36], [-8.56, 7.21, 39.36], [-9.38, 11.64, 39.36], [-10.93, 11.38, 37.06], [-7.76, 5.86, 37.06], [-12.12, 8.87, 37.06], [-5.83, 9.99, 37.06], [-7.49, 9.71, 34.83], [-11.35, 7.51, 34.74], [-8.6, 7.16, 34.8], [-9.47, 11.66, 34.71], [-10.92, 11.47, 32.31], [-7.72, 5.57, 32.68], [-12.05, 8.92, 32.41], [-6.04, 9.84, 32.49], [-7.54, 9.24, 30.15], [-11.31, 7.7, 30.04], [-8.72, 6.75, 30.45], [-9.29, 11.57, 30.06]], "largest_force_eV_per_A": 0.029}, "notes_on_the_results": {"warnings": ["The joined cell has rearranged, moving an atom of O in HgCdO₂ by 1.4 Å, and another search could end elsewhere."]}, "run_times": ["structure search with the learned potential PET-MAD and D3 (224 atoms): 487 s on 16 vCPUs (AMD EPYC).", "r²SCAN+rVV10 potentials and edges of a bulk crystal in our DFT code, 2 runs (4 atoms): 4 to 13 s each on 16 vCPUs (AMD EPYC).", "HSE06 band edges of a bulk crystal in our DFT code, 2 runs (4 atoms): 6 to 11 s each on 16 vCPUs (AMD EPYC).", "r²SCAN+rVV10 relaxation of a slab in our DFT code, 3 runs (64 to 224 atoms): 71 to 1,585 s each on 16 vCPUs (Intel Xeon).", "r²SCAN+rVV10 single point of a slab in our DFT code, 3 runs (64 to 224 atoms): 62 to 1,116 s each on 16 vCPUs (Intel Xeon)."]}